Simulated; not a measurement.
{"formula": "LaMgB3O7", "space_group": "Cmme", "property": "orbital make-up of the electronic states", "method": {"name": "r²SCAN, with Löwdin's projections of the states", "program": "our DFT code", "known_error": "In our tests on 61 crystals, our DFT code and VASP agreed within 0.05 eV on a centre and 1 point on a share nine times in ten, but another choice of orbitals often changes a share by 10 to 60% of itself, and typically moves a centre by 0.1 eV, or by 0.3 for an early metal's d and 0.7 for a metal's p."}, "notes": ["Our DFT code projects the states on free atoms' orbitals, made orthogonal by Löwdin's method, and our own script averages over energy, so counts and shares are approximate.", "A shell's centre is the mean energy of the middle 80% of its filled states, over all its element's atoms, and its marks are the means around their 10% and 90% points. Its count includes its share of the bonds, so a formally empty shell has one too.", "What a shell has below the lowest energy that is counted, as in the 2s bands of N, O and F, is left out, so its count can be short.", "Energies are from the valence-band top, and states are counted down to −12 eV. A shell may have gaps between its marks, so its centre is a mean and needn't be a level. Weight in a distant band can pull a mark far out, and the centre too.", "The shares of the highest filled and the lowest empty state are means over any states that are degenerate with them. Those within 0.3 eV can differ, since a flatter band nearby can outweigh that state.", "The rest of the states lies in shells that aren't named, such as most elements' outer s, or in no orbital, as between the atoms. Most metals' empty p shells aren't projected on, so their neighbours' counts and shares take in part of that weight.", "The d shell of La is wide enough to take in part of the neighbours' states, so its weight in the filled states can be too high.", "The f shell of La is empty in the free atom, so its count is mixed in from other states, and its weight in the filled states depends much on the projection.", "r²SCAN puts the empty f levels of La too low, so their share of the lowest empty states can be too high.", "The remaining notes are on the crystal's structure and ground state.", "The gap in r²SCAN is typically 20 to 30% too narrow, by our tests."], "structure": {"cell": {"a": 8.055, "b": 11.858, "c": 4.594}, "sites": [["La", "4e", 0.25, 0.25, 0], ["Mg", "4c", 0, 0, 0], ["B", "4b", 0.25, 0, 0.5], ["B", "8m", 0, 0.135, 0.4589], ["O", "4g", 0, 0.25, 0.3239], ["O", "8m", 0, 0.1385, 0.7629], ["O", "16o", 0.1476, 0.0755, 0.3158]], "relaxed_in": "r²SCAN", "starting_structure": "a guess, made by putting other elements into another crystal's structure, and relaxing or resizing it with learned potentials"}, "values": {"filled_shells": {"La 5d": {"electrons_per_atom": 1.1, "centre_eV": -2.75, "lower_mark_eV": -5.7, "upper_mark_eV": -0.7}, "La 4f": {"electrons_per_atom": 0.2, "centre_eV": -1.65, "lower_mark_eV": -4.9, "upper_mark_eV": -0.2}, "B 2p": {"electrons_per_atom": 1.0, "centre_eV": -5.16, "lower_mark_eV": -7.7, "upper_mark_eV": -2.9}, "O 2p": {"electrons_per_atom": 4.9, "centre_eV": -2.8, "lower_mark_eV": -6.5, "upper_mark_eV": -0.4}}, "shares_within_0.3_eV_of_the_valence_band_top_percent": {"O 2p": 96, "La 5d": 1, "La 4f": 1, "the rest": 2}, "shares_within_0.3_eV_of_the_conduction_band_bottom_percent": {"La 4f": 57, "La 5d": 34, "O 2p": 3, "B 2p": 1, "the rest": 4}, "shares_of_the_highest_filled_state_percent": {"O 2p": 97, "La 4f": 1, "the rest": 2}, "shares_of_the_lowest_empty_state_percent": {"La 5d": 80, "O 2p": 6, "the rest": 15}}, "ground_state": {"method": "r²SCAN", "program": "our DFT code", "energy_above_hull_meV_per_atom": 1, "magnetic_order": "none"}, "run_times": {"this_property": ["Our DFT code, r²SCAN single point with density of states (24 atoms, 96 k-points, 972-point k-mesh for the density of states): 35 s on 16 vCPUs (AMD EPYC)."]}}